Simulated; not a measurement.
{"property": "nucleation of a metal on a surface: a small cluster, flat against heaped", "metal": "Au", "atoms": 5, "substrate": "monolayer MoS₂", "series": ["Au clusters on monolayer MoS₂, by the number of atoms", "Clusters of 5 atoms on monolayer MoS₂, by the metal", "Clusters of 5 Au atoms, by the substrate"], "slab": "It's one free-standing layer. Its cell has 48 atoms.", "method": "Plane-wave PAW DFT, with a dipole correction, a 2×2 k-mesh and 0.03 eV of Gaussian smearing, from which the energies are extrapolated to none. r²SCAN+rVV10 (cutoff 450 eV) chose the structures. PBEsol (420 eV) and rev-vdW-DF2 (420 eV) relaxed those again wherever they give a value, with no wider search. Each of these has its own lattice constant. In the DFT code each final energy had a search for lower electronic states with collinear spins, which doesn't try every magnetic order. There is no spin–orbit, zero-point or thermal term, and no vibrations were calculated. The free atom is in each method's lowest state, which needn't be the real atom's.", "search": "The learned potentials PET-MAD-S v1.6.0 and PET-OMat-S v1.0.0 (with D3) and a third one relaxed 486 random, grown and altered starts, and any that split or came within 4.3 Å of its periodic image was dropped. r²SCAN+rVV10 at 450 eV on a 1×1 k-mesh shifted off Γ began to relax 15 of their low structures, and went on with 6, of which 2 had the full settings. A potential also chose some of the relaxations' steps, but every structure here ends on DFT's own forces (at most 0.06 eV/Å, or 0.08 in the other relaxed methods).", "definitions": "A cluster is heaped if an atom sits on top of others, or stands over 1.2 Å above one and clearly further from the slab, so an upright one counts. Any other is called flat, and can be tilted, puckered or even three-dimensional. Either may be a saddle. One under which a bond of the slab has parted counts apart, as reacted. Reactions, alloying and defects weren't searched for. But for their difference, the energies are of the lower of flat and heaped, and a positive binding is a gain.", "known_errors": "This method missed our own marks against measurements. In r²SCAN+rVV10, dimers' binding on metals had a median error of 47% (0.09 eV; always guessing the measured median gives 34%), too strong in 6 of 14, with the right sign in 10 of 11 changes over 0.1 eV. Lone atoms' binding, nearly all on metals, had a median error of 26% (0.53 eV; always guessing the measured median gives 15%), too strong in 21 of 26, with the right sign in 48 of 62 changes over 0.1 eV. Whether the flat cluster of six is the lower gave the observed wetting in 50 of 59 pairs, and wrongly said 'wets' in 9 and 'does not wet' in 0, while guessing that metals alone are wetted gets 50. No nitride, silica or passivated face was among these. A search of twice the effort from another seed, on 25 random pairs of this sort, ended over 0.1 eV lower for 8 of 129 structures and as much higher for 1 (by at most 1.2 eV, or 11% of that one's binding against free atoms). It found 6 forms that the first hadn't, and missed 3. With a denser mesh (and a metal one layer thicker) or a wider sheet, the binding per atom of 12 clusters of four against free atoms moved by at most 0.09 eV (2%). Heaped less flat moved by at most 0.11 eV (10% of its mean size), but for one case whose new search missed the lowest heap, by 2.0 eV.", "doubts": ["Some of these results are doubtful; see the notes after them."], "note": "Its flat form's atoms differ in height by 1.1 Å, so that form isn't a level layer.", "energies_eV": {"heaped less flat, for the whole cluster (positive if flat is lower)": {"r²SCAN+rVV10": -0.29, "PBEsol": -0.33, "rev-vdW-DF2": -0.3}, "binding per atom, against lone adatoms": {"r²SCAN+rVV10": 1.32, "PBEsol": 1.38, "rev-vdW-DF2": 1.22}, "binding of the last atom, against a lone adatom": {"r²SCAN+rVV10": 1.47, "PBEsol": 1.54, "rev-vdW-DF2": 1.28}, "energy per atom over the bulk metal": {"r²SCAN+rVV10": 1.46, "PBEsol": 1.36, "rev-vdW-DF2": 1.24}, "binding per atom, against free atoms": {"r²SCAN+rVV10": 2.36, "PBEsol": 2.37, "rev-vdW-DF2": 2.13}, "binding against two clusters, of 3 and 2 atoms": {"r²SCAN+rVV10": 1.51, "PBEsol": 1.52, "rev-vdW-DF2": 1.26}}, "agreement_on_the_sign": {"heaped less flat, for the whole cluster (positive if flat is lower)": "all 3 methods agree", "binding per atom, against lone adatoms": "all 3 methods agree"}, "structures_in_r²SCAN+rVV10": {"surface_cell_ang": [[12.69, 0.0], [6.34, 10.99]], "flat": {"shape": "three-dimensional", "raised_atoms": 0, "distances_between_neighbours_ang": [2.64, 2.64, 2.66, 2.66, 2.7, 2.72, 2.72], "each_atom's_nearest_in_the_slab_ang": ["S 2.50", "S 2.40", "S 3.45", "S 2.51", "S 2.40"], "heights_over_the_clean_slab's_highest_atom_but_H_ang": [2.37, 2.32, 3.43, 2.38, 2.32], "largest_move_of_a_slab_atom_but_H_ang": 0.04, "bader_charge_e": 0.08, "atoms'_Hirshfeld_moments_muB": [0.1, 0.1, 0.2, 0.1, 0.1], "moment_of_the_cell_muB": 1.0, "highest_filled_and_lowest_empty_level_on_the_mesh_from_the_vacuum_eV": [-5.16, -4.98], "binding_within_the_cluster_lifted_off_and_frozen_eV": 9.06, "binding_of_that_frozen_cluster_to_the_slab_eV": 2.46, "distance_to_its_periodic_image_ang": 7.9, "atoms_from_its_middle_ang": ["Au 2.39 -1.05 -0.19", "Au 1.35 1.40 -0.24", "Au 0.00 -0.69 0.87", "Au -2.39 -1.05 -0.19", "Au -1.35 1.40 -0.24"], "nearest_slab_atoms_ang": ["S -1.60 1.97 -2.56", "S 1.60 1.97 -2.56", "S 3.18 -0.84 -2.56", "S -3.19 -0.84 -2.56", "S 0.00 -0.81 -2.58"]}, "heaped": {"shape": "planar", "raised_atoms": 2, "distances_between_neighbours_ang": [2.63, 2.63, 2.66, 2.66, 2.69, 2.69, 2.74], "each_atom's_nearest_in_the_slab_ang": ["S 4.81", "S 2.37", "S 2.32", "S 4.81", "S 2.37"], "heights_over_the_clean_slab's_highest_atom_but_H_ang": [4.58, 2.31, 2.3, 4.58, 2.31], "largest_move_of_a_slab_atom_but_H_ang": 0.03, "bader_charge_e": 0.09, "atoms'_Hirshfeld_moments_muB": [0.1, 0.0, 0.1, 0.1, 0.0], "moment_of_the_cell_muB": 1.0, "highest_filled_and_lowest_empty_level_on_the_mesh_from_the_vacuum_eV": [-4.47, -4.36], "binding_within_the_cluster_lifted_off_and_frozen_eV": 9.32, "binding_of_that_frozen_cluster_to_the_slab_eV": 2.49, "distance_to_its_periodic_image_ang": 7.3, "atoms_from_its_middle_ang": ["Au -1.37 0.00 1.36", "Au -2.69 0.00 -0.91", "Au 0.00 0.01 -0.92", "Au 1.37 -0.01 1.37", "Au 2.69 0.00 -0.91"], "nearest_slab_atoms_ang": ["S 0.00 0.04 -3.24", "S 3.19 0.03 -3.22", "S -3.19 0.03 -3.22"]}}, "lone_adatom": {"binding_against_the_free_atom_eV": {"r²SCAN+rVV10": 1.04, "PBEsol": 0.99, "rev-vdW-DF2": 0.9}, "in_r²SCAN+rVV10": {"each_atom's_nearest_in_the_slab_ang": ["S 2.31"], "heights_over_the_clean_slab's_highest_atom_but_H_ang": [2.28], "largest_move_of_a_slab_atom_but_H_ang": 0.03, "bader_charge_e": -0.06, "atoms'_Hirshfeld_moments_muB": [0.6], "moment_of_the_cell_muB": 1.0, "highest_filled_and_lowest_empty_level_on_the_mesh_from_the_vacuum_eV": [-5.3, -4.57]}}, "free_atom's_unpaired_electrons": {"r²SCAN+rVV10": 1.0, "PBEsol": 1.0, "rev-vdW-DF2": 1.0, "HSE06+D3(BJ)": 1.0}, "bulk_metal_cohesive_energy_eV": {"r²SCAN+rVV10": 3.82, "PBEsol": 3.73, "rev-vdW-DF2": 3.37}, "clean_slab_in_r²SCAN+rVV10": {"band_edges_from_the_vacuum_on_a_3x3_mesh_through_Gamma_eV": [-6.16, -4.39]}, "other_runs": "Those of the lone adatom, the clean slab and the other references are in this pair's record of two atoms, and each smaller cluster's in its own.", "notes_on_the_results": {"doubts": ["The program questioned the state or energy of the flat cluster in r²SCAN+rVV10 (unconfirmed_state)."]}, "run_times": ["relaxations with a learned potential, and not DFT, 4 runs (53 atoms): 1 to 18 s each on one shared H100.", "search for a cluster's structures on the learned potential PET-MAD-S v1.6.0 (53 atoms): 203 s on 8 vCPUs (AMD EPYC).", "search for a cluster's structures on the learned potential PET-OMat-S v1.0.0 (53 atoms): 138 s on 8 vCPUs (Intel Xeon).", "r²SCAN+rVV10 points of a first look at a cluster (first steps chosen on PET-MAD-S v1.6.0, corrected to them), in the DFT code, 4 runs (53 atoms): 66 to 95 s each on 8 vCPUs (AMD EPYC).", "r²SCAN+rVV10 points of a first look at a cluster (first steps chosen on PET-OMat-S v1.0.0, corrected to them), in the DFT code, 5 runs (53 atoms): 56 to 85 s each on 8 vCPUs (AMD EPYC).", "r²SCAN+rVV10 points of a first look at a cluster, in the DFT code, 6 runs (53 atoms): 49 to 65 s each on 8 vCPUs (AMD EPYC).", "r²SCAN+rVV10 points that relax a cluster (first steps chosen on PET-MAD-S v1.6.0, corrected to them), in the DFT code, 2 runs (53 atoms): 36 to 192 s each on 8 vCPUs (AMD EPYC).", "r²SCAN+rVV10 points that relax a cluster (first steps chosen on PET-OMat-S v1.0.0, corrected to them), in the DFT code (53 atoms): 31 s on 8 vCPUs (AMD EPYC).", "r²SCAN+rVV10 points that relax a cluster, in the DFT code (53 atoms): 60 s on 8 vCPUs (AMD EPYC).", "r²SCAN+rVV10 points that relax a cluster, with the search for lower states (first steps chosen on PET-OMat-S v1.0.0, corrected to them), in the DFT code (53 atoms): 291 s on 16 vCPUs (AMD EPYC).", "r²SCAN+rVV10 points that relax a cluster, with the search for lower states (first steps chosen on PET-MAD-S v1.6.0, corrected to them), in the DFT code (53 atoms): 241 s on 16 vCPUs (AMD EPYC).", "PBEsol points that relax a cluster, with the search for lower states (first steps chosen on PET-OMat-S v1.0.0, corrected to them), in the DFT code (53 atoms): 179 s on 16 vCPUs (AMD EPYC).", "rev-vdW-DF2 points that relax a cluster, with the search for lower states (first steps chosen on PET-OMat-S v1.0.0, corrected to them), in the DFT code (53 atoms): 142 s on 16 vCPUs (AMD EPYC).", "r²SCAN+rVV10 single points of a cluster lifted off its slab, with the search for lower states, in the DFT code, 2 runs (5 atoms): 54 to 65 s each on 8 vCPUs (AMD EPYC).", "PBEsol points that relax a cluster, with the search for lower states (first steps chosen on PET-MAD-S v1.6.0, corrected to them), in the DFT code (53 atoms): 94 s on 16 vCPUs (AMD EPYC).", "rev-vdW-DF2 points that relax a cluster, with the search for lower states (first steps chosen on PET-MAD-S v1.6.0, corrected to them), in the DFT code (53 atoms): 197 s on 16 vCPUs (AMD EPYC)."]}